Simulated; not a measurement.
{"series": "Adsorption of Ru(chd)(CO)3 on H-ended (100) faces", "what_changes": "the semiconductor", "about": "These values are gathered from the members' own records, and the series may have further members that aren't given here. A pair of members is compared in the methods that have both. The methods disagree on it if two put it in opposite orders, each by more than any stated margin, and it's otherwise too close to tell if one is within that margin. Signs are counted likewise. A percentage is null where the mean size is within the margin. Agreement between methods doesn't show that they're right.", "quantities": [{"quantity": "adsorption energy, in eV", "methods_and_checks": ["Plane-wave PAW DFT, with one adsorbate in a periodic slab's cell. A learned potential proposed the poses, r²SCAN+rVV10 relaxed the best, and the other functionals took its lowest structure, which they relaxed again on metals and left as it was elsewhere, so another form may be lower in them. Each value is for the lowest structure found in which the adsorbate stays whole, counted from the clean slab and the free adsorbate, and is negative for binding. A member that reacted in every start, or in effect in its lowest structure, is missing. Reactions weren't searched for and no barrier was calculated, so a member with no remark on a lower product may be only metastable too. Members can also differ in their cell, as each one's coverage shows, and unlike surfaces in their slab's thickness and in how fully they're ended."], "members": [{"member": "diamond(100)-(2×1), with one H on each dimer atom", "note": "1.0 per nm²; no bond to the surface; its class is unchecked against measurements", "r²SCAN+rVV10": -0.55, "rev-vdW-DF2": -0.44, "RPBE-D3": -0.5, "HSE06-D3": -0.56, "ωB97M-V": -0.64}, {"member": "Si(100)-(2×1), with one H on each dimer atom", "note": "0.8 per nm²; no bond to the surface; its class is unchecked against measurements", "r²SCAN+rVV10": -0.48, "rev-vdW-DF2": -0.46, "RPBE-D3": -0.46, "HSE06-D3": -0.6, "ωB97M-V": -0.58}, {"member": "Si₀.₅Ge₀.₅(100)-(2×1), with one H on each dimer atom", "note": "0.8 per nm²; no bond to the surface; its class is unchecked against measurements", "r²SCAN+rVV10": -0.5, "rev-vdW-DF2": -0.45, "RPBE-D3": -0.46, "HSE06-D3": -0.62, "ωB97M-V": -0.61}], "agreement": {"margin": 0.05, "all methods": {"on_each_member's_sign": {"agree": 3, "disagree": 0}, "on_each_pair's_order": {"agree": 0, "disagree": 0, "too_close_to_tell": 3}}, "rev-vdW-DF2 against r²SCAN+rVV10": {"on_each_member's_sign": {"agree": 3, "disagree": 0}, "on_each_pair's_order": {"agree": 0, "disagree": 0, "too_close_to_tell": 3}, "mean_difference": 0.06, "mean_absolute_difference_as_percent_of_the_mean_size": 11.8, "mean_absolute_difference_in_changes_between_members_as_percent_of_their_mean_size": null}, "RPBE-D3 against r²SCAN+rVV10": {"on_each_member's_sign": {"agree": 3, "disagree": 0}, "on_each_pair's_order": {"agree": 0, "disagree": 0, "too_close_to_tell": 3}, "mean_difference": 0.0367, "mean_absolute_difference_as_percent_of_the_mean_size": 7.2, "mean_absolute_difference_in_changes_between_members_as_percent_of_their_mean_size": null}, "HSE06-D3 against r²SCAN+rVV10": {"on_each_member's_sign": {"agree": 3, "disagree": 0}, "on_each_pair's_order": {"agree": 0, "disagree": 0, "too_close_to_tell": 3}, "mean_difference": -0.0833, "mean_absolute_difference_as_percent_of_the_mean_size": 16.3, "mean_absolute_difference_in_changes_between_members_as_percent_of_their_mean_size": null}, "ωB97M-V against r²SCAN+rVV10": {"on_each_member's_sign": {"agree": 3, "disagree": 0}, "on_each_pair's_order": {"agree": 1, "disagree": 0, "too_close_to_tell": 2}, "mean_difference": -0.1, "mean_absolute_difference_as_percent_of_the_mean_size": 19.6, "mean_absolute_difference_in_changes_between_members_as_percent_of_their_mean_size": null}}}]}